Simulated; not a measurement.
{"series": "The size of Na on a site of Al in crystals with a gap, at the charge -2", "what_changes": "the host", "about": "These values are gathered from the members' own records, and the series may have further members that aren't given here. A pair of members is compared in the methods that have both. The methods disagree on it if two put it in opposite orders, each by more than any stated margin, and it's otherwise too close to tell if one is within that margin. Signs are counted likewise. A percentage is null where the mean size is within the margin. Agreement between methods doesn't show that they're right.", "quantities": [{"quantity": "the relaxation volume with the Fermi level tied to the valence band's edge, in Å³", "methods_and_checks": ["Plane-wave PAW DFT, from supercells' stresses, with each method on its own lattice. Against measurements, and as a share of their mean size, HSE06 missed the volumes of 12 dopants in Si, Ge, GaAs and diamond by 20% on average, the pressure shifts of 16 levels in Si, Ge, GaAs and InP by 19%, and the traceless dipoles of 6 defects in Si and diamond by 26%, with every clear sign right. Most of those levels' shifts are largely the band's own. No other host was checked, and so no oxide or nitride."], "members": [{"member": "wurtzite AlN", "HSE06": 10.3, "DD-r²SCAN": 10.1, "r²SCAN": 10.0}, {"member": "α-Al2O3", "HSE06": 9.9, "DD-r²SCAN": 9.5, "r²SCAN": 9.6, "HSEsol": 9.4}], "agreement": {"margin": 0.7, "all methods": {"on_each_member's_sign": {"agree": 2, "disagree": 0}, "on_each_pair's_order": {"agree": 0, "disagree": 0, "too_close_to_tell": 1}}, "DD-r²SCAN against HSE06": {"on_each_member's_sign": {"agree": 2, "disagree": 0}, "on_each_pair's_order": {"agree": 0, "disagree": 0, "too_close_to_tell": 1}, "mean_difference": -0.3, "mean_absolute_difference_as_percent_of_the_mean_size": 3.0, "mean_absolute_difference_in_changes_between_members_as_percent_of_their_mean_size": null}, "r²SCAN against HSE06": {"on_each_member's_sign": {"agree": 2, "disagree": 0}, "on_each_pair's_order": {"agree": 0, "disagree": 0, "too_close_to_tell": 1}, "mean_difference": -0.3, "mean_absolute_difference_as_percent_of_the_mean_size": 3.0, "mean_absolute_difference_in_changes_between_members_as_percent_of_their_mean_size": null}}}]}